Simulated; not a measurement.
{"material": "F-43m ScNiSb(100) on P6₃/mmc SrAgP(10-10)", "family": "junctions of semiconductors and insulators", "design": {"substrate": "SrAgP", "film": "ScNiSb", "fit": 1}, "method": "One abrupt interface between two stoichiometric slabs in vacuum, at 0 K, with the film strained to the substrate. Indices are on the axes of each space group's standard setting. Each crystal was relaxed beforehand in r²SCAN+rVV10 in VASP. The learned potential PET-MAD ranked its faces and endings, and with D3 chose the arrangement, and but for magnetic metals and some other magnets set the film's thinning and inner displacements and each slab's far face, which DFT holds as they are. r²SCAN+rVV10 in our DFT code (PAW, 480 eV, dipole correction) relaxed up to 6 Å on each side of the interface, and the same atoms of each slab alone, for up to three pairs of endings. The values are those of the pair with the highest work of separation less the cost of its two cuts, which is the potential's less what the bare slabs gain in DFT. A further search with PET-MAD and D3 then tried the film's other turns and mirror images, with the endings that had ranked first. The best placing of each was relaxed in the same way. They're ranked against single points of the first search's leading pair on that build, whose relaxed bare substrate they use where they share it. Another orientation is ranked by its joined cell's energy, as far as that holds with and without the change in the bare film's. A lead of under 0.05 J/m² counts as a tie, or under 0.2 where a cell has rearranged. Band edges are those of the unstrained bulk crystals in HSE06, plus any spin–orbit shift, lined up by the atoms' potentials in each slab's middle, and followed to the interface along any field there. The spin–orbit shifts of SrAgP and ScNiSb are from r²SCAN in VASP.", "check_against_measurements": {"summary": "The valence offsets were compared with published measurements on 103 pairs, whatever face was measured, and the conduction offsets on 40, many of them derived from measured gaps. They were 0.91 and 0.93 eV off (root mean square). Half of the valence offsets were within 0.38 eV, but 19 missed by over 1 eV, and the worst by 3.9 eV. Sorted afterwards, those with a face that is said to be made neutral by a partly filled plane, or with a warning of a field, did no better than predicting no change, and those with a gap of over 6 eV were about 1.2 eV off. The work and the dipole are unchecked. About a fifth of the library was added after this comparison: most of its magnets, ordered alloys and semimetals, every crystal of over 24 atoms, and those with Pr, Nd or a noble gas.", "properties": {"valence offset": {"bar": "missed, with a mean error in a change of 0.92 eV, against a bar of 0.35 and 1.76 for predicting no change", "least_change_taken_as_resolved": "0.95 eV"}, "conduction offset": {"bar": "missed, with a mean error in a change of 0.70 eV, against a bar of 0.35 and 1.42 for predicting no change", "least_change_taken_as_resolved": "0.95 eV"}}}, "known_limit": "Our DFT code often warns that a k-mesh, which is shifted off Γ, lacks the crystal's symmetry. For 107 bulk crystals with that warning, the HSE06 gaps were within 0.1 eV of VASP's. Its effect on the slabs is untested.", "warnings": ["Nothing tests how far the two crystals would react in time, or whether this interface could be grown. Other faces, endings or oxygen contents can give very different values."], "caution": "Some of these results are doubtful; see the notes after them.", "substrate": {"formula": "SrAgP", "space_group": "P6_3/mmc", "lattice_lengths_A": [4.394, 4.394, 8.251], "face": "(10-10)", "cells_in_the_ending": 1, "outer_planes_before_relaxing": "Ag, P at 1.3 Å, Sr₂ at 2.5 Å", "on_the_relaxed_bare_face": "each element's outermost atom lies at a depth of 0.0 Å for Ag, 1.0 Å for P and 2.3 Å for Sr", "hse06_gap_eV": 0.94, "r2scan_rvv10_gap_without_spin_orbit_coupling_eV": 0.6, "spin_orbit_coupling_included": true, "bare_ionisation_energy_eV": 3.63, "bare_electron_affinity_eV": 2.69}, "film": {"formula": "ScNiSb", "space_group": "F-43m", "lattice_lengths_A": [6.066, 6.066, 6.066], "face": "(100)", "cells_in_the_ending": 2, "outer_planes_before_relaxing": "Ni, Sc₂Sb₂ at 1.5 Å", "on_the_relaxed_bare_face": "each element's outermost atom lies at a depth of 0.0 Å for Ni, 1.1 Å for Sb and 1.3 Å for Sc", "note": "The lattice lengths are the unstrained crystal's, and the bare levels the strained film's.", "hse06_gap_eV": 0.36, "r2scan_rvv10_gap_without_spin_orbit_coupling_eV": 0.35, "spin_orbit_coupling_included": true, "bare_ionisation_energy_eV": 3.89, "bare_electron_affinity_eV": 3.53}, "fit": "4 cells of ScNiSb(100) on 2 of SrAgP(10-10), with [011] along [0001], in 72.5 Å² and 168 atoms; the film is strained by +2.4% and −3.8% in the plane and +0.7% along its normal", "values": {"valence_offset_eV": 0.02, "conduction_offset_eV": -0.56, "work_of_separation_J_per_m2": 1.45, "shortest_distance_across_A": 2.3, "interface_dipole_eV": 0.28, "alignment": "between types I and II, as the two valence edges are nearly level"}, "standard_errors": {}, "definitions": {"valence_offset_eV": "The film's valence edge less the substrate's.", "conduction_offset_eV": "The film's conduction edge less the substrate's.", "work_of_separation_J_per_m2": "The energy to part the interface into two relaxed slabs, with the film still strained.", "shortest_distance_across_A": "The shortest distance between an atom of the substrate and one of the film.", "interface_dipole_eV": "How far joining raises the film's levels against the substrate's, from where a common vacuum level puts them."}, "search": ["the learned potential PET-MAD, with D3's dispersion, relaxed 32 placings in its first search and 32 more in its further one, and has a work of separation of 1.49 J/m² for the reported placing", "SrAgP ends, before relaxing and in one cell of its face, in Ag, P at 1.3 Å, Sr₂ at 2.5 Å", "ScNiSb(100) is made neutral by a partly filled outer plane, and ends, before relaxing and in 2 cells of its face, in Ni, Sc₂Sb₂ at 1.5 Å"], "other_endings": ["in the same functional, on the earlier build, with the film's [01-1] along the substrate's [0001], which ranks 0.29 J/m² behind: valence offset +0.06 eV, conduction offset −0.52 eV, dipole +0.19 eV and work of separation 1.17 J/m², with Ni–P nearest across (its joined cell's furthest atom, of Ni, moved 0.46 Å)"], "bonding": "shortest distance across 2.30 Å (Ni–P, the film's atom first); contacts within 1.17 times their covalent radii and 0.7 Å of both atoms' shortest: Ni–P 2.8 per nm² at 2.30 Å, Sb–Ag 5.5 per nm² at 2.86–2.87 Å, Ni–Ag 5.5 per nm² at 2.86–2.87 Å, Sc–Ag 5.5 per nm² at 2.93 Å", "structure": {"cell_A": [[0.0, 8.251, 0.0], [-8.788, 0.0, 0.0], [0.0, 0.0, 61.44]], "symbols": "Ag P Sr Sr Ag P Ag P Sr Sr Ag P Ag P Sr Sr Ag P Ag P Sr Sr Ag P Ag P Sr Sr Ag P Ag P Sr Sr P Ag Ag P Sr Sr Ag P Ag P Sr Sr Ag P Ag P Sr Sr Ag P Ag P Sr Sr Ag P Ag P Sr Sr Ag P Ag P Sr Sr P Ag Ni Sc Sb Sc Sb Ni Ni Sc Sb Sc Sb Ni Ni Sc Sb Sc Sb Ni Ni Sc Sb Sc Sb Ni Ni Sc Sb Sc Sb Ni Ni Sc Sb Sc Sb Ni Ni Sc Sb Sc Sb Ni Ni Sc Sb Sc Sb Ni Ni Sc Sb Sc Sb Ni Ni Sc Sb Sc Sb Ni Ni Sc Sb Sc Sb Ni Ni Sc Sb Sc Sb Ni Ni Sc Sb Sc Sb Ni Ni Sc Sb Sc Sb Ni Ni Sc Sb Sc Sb Ni Ni Sc Sb Sc Sb Ni", "substrate_atoms": 72, "positions_from_the_learned_potential_A": [[-2.2, 6.19, 6.73], [-4.39, 6.18, 7.71], [-2.19, 0.01, 9.05], [-2.2, 4.12, 9.04], [-0.0, 6.19, 10.25], [-0.0, 2.06, 10.14], [-2.19, 2.06, 11.51], [-2.2, 6.19, 11.51], [-0.0, 0.0, 12.77], [-0.0, 4.13, 12.77], [-2.2, 6.19, 14.04], [-2.2, 2.06, 14.04], [-4.39, 2.06, 15.31], [-4.39, 6.19, 15.31], [-2.2, 0.0, 16.58], [-2.2, 4.13, 16.58], [-0.0, 6.19, 17.85], [-0.0, 2.06, 17.85], [-2.2, 2.06, 19.11], [-2.2, 6.19, 19.11], [-0.0, 0.0, 20.38], [-0.0, 4.13, 20.38], [-2.2, 6.19, 21.65], [-2.2, 2.06, 21.65], [-4.39, 2.06, 22.92], [-4.39, 6.19, 22.92], [-2.2, 0.0, 24.19], [-2.2, 4.13, 24.19], [-0.0, 6.19, 25.47], [-0.0, 2.07, 25.44], [-2.2, 2.04, 26.64], [-2.2, 6.17, 26.8], [-4.4, 8.19, 28.01], [-4.39, 4.19, 27.98], [-2.2, 1.93, 29.11], [-4.4, 2.08, 30.26], [-6.59, 6.19, 6.73], [-8.79, 6.18, 7.71], [-6.59, 0.01, 9.05], [-6.59, 4.12, 9.04], [-4.4, 6.19, 10.25], [-4.39, 2.06, 10.14], [-6.59, 2.06, 11.51], [-6.59, 6.19, 11.51], [-4.39, 0.0, 12.77], [-4.39, 4.13, 12.77], [-6.59, 6.19, 14.04], [-6.59, 2.06, 14.04], [-8.79, 2.06, 15.31], [-8.79, 6.19, 15.31], [-6.59, 0.0, 16.58], [-6.59, 4.13, 16.58], [-4.39, 6.19, 17.85], [-4.39, 2.06, 17.85], [-6.59, 2.06, 19.11], [-6.59, 6.19, 19.11], [-4.39, 0.0, 20.38], [-4.39, 4.13, 20.38], [-6.59, 6.19, 21.65], [-6.59, 2.06, 21.65], [-8.79, 2.06, 22.92], [-8.79, 6.19, 22.92], [-6.59, 0.0, 24.19], [-6.59, 4.13, 24.19], [-4.4, 6.19, 25.46], [-4.4, 2.07, 25.44], [-6.59, 2.07, 26.64], [-6.59, 6.23, 26.81], [-8.79, 8.18, 28.02], [-0.0, 4.19, 27.98], [-6.6, 2.21, 29.12], [-0.01, 2.08, 30.26], [-6.6, 0.02, 54.71], [-8.78, 0.02, 53.45], [-6.6, 2.17, 53.53], [-0.04, 4.14, 53.45], [-2.21, 1.99, 53.53], [-0.01, 2.08, 51.94], [-4.4, 2.08, 51.94], [-2.21, 2.08, 50.48], [-0.01, 4.14, 50.41], [-6.6, 2.08, 50.48], [-4.41, 4.14, 50.41], [-6.6, 0.02, 48.95], [-6.6, 4.14, 48.95], [-4.41, 4.14, 47.42], [-6.6, 2.08, 47.39], [-0.01, 4.14, 47.42], [-2.21, 2.08, 47.39], [-0.01, 2.08, 45.9], [-4.41, 2.08, 45.9], [-6.6, 6.21, 44.37], [-0.01, 4.14, 44.34], [-6.6, 2.08, 44.37], [-0.01, 0.02, 44.34], [-6.6, 0.02, 42.84], [-6.6, 4.14, 42.84], [-0.01, 0.02, 41.32], [-6.6, 2.08, 41.29], [-0.01, 4.14, 41.32], [-6.6, 6.21, 41.29], [-0.01, 2.08, 39.79], [-4.41, 2.08, 39.79], [-6.6, 6.21, 38.26], [-0.01, 4.14, 38.23], [-6.6, 2.08, 38.26], [-4.41, 4.14, 38.23], [-6.6, 0.02, 36.74], [-6.6, 4.14, 36.74], [-4.4, 4.13, 35.23], [-6.6, 2.08, 35.2], [-4.4, 0.04, 35.24], [-6.6, 6.21, 35.2], [-0.01, 2.08, 33.7], [-4.4, 2.09, 33.71], [-6.6, 6.25, 32.2], [-8.75, 4.23, 32.15], [-6.6, 1.91, 32.22], [-4.45, 4.23, 32.14], [-6.6, 3.87, 30.7], [-2.21, 4.14, 54.71], [-4.38, 4.15, 53.45], [-2.21, 6.3, 53.53], [-4.43, 0.02, 53.45], [-6.6, 6.11, 53.53], [-4.4, 6.2, 51.94], [-0.01, 6.21, 51.94], [-6.6, 6.21, 50.48], [-4.4, 0.02, 50.41], [-2.21, 6.2, 50.48], [-0.02, 0.02, 50.41], [-2.21, 4.14, 48.95], [-2.21, 0.02, 48.95], [-0.01, 0.02, 47.42], [-2.21, 6.21, 47.39], [-4.41, 0.02, 47.42], [-6.6, 6.21, 47.39], [-4.41, 6.21, 45.9], [-0.01, 6.21, 45.9], [-2.21, 2.08, 44.37], [-4.41, 0.02, 44.34], [-2.21, 6.21, 44.37], [-4.41, 4.14, 44.34], [-2.21, 4.14, 42.84], [-2.21, 0.02, 42.84], [-4.41, 4.14, 41.32], [-2.21, 6.21, 41.29], [-4.41, 0.02, 41.32], [-2.21, 2.08, 41.29], [-4.41, 6.21, 39.79], [-0.01, 6.21, 39.79], [-2.21, 2.08, 38.26], [-4.41, 0.02, 38.23], [-2.21, 6.21, 38.26], [-0.01, 0.02, 38.23], [-2.21, 4.14, 36.74], [-2.21, 0.02, 36.74], [-0.01, 0.04, 35.23], [-2.21, 6.2, 35.2], [-0.01, 4.13, 35.23], [-2.21, 2.08, 35.2], [-4.41, 6.21, 33.77], [-0.01, 6.21, 33.77], [-2.21, 2.26, 32.22], [-4.36, 8.2, 32.16], [-2.21, 6.18, 32.19], [-0.05, 8.2, 32.15], [-2.2, 0.29, 30.71]], "relaxed_positions_A": [[-2.2, 6.19, 6.73], [-4.39, 6.18, 7.71], [-2.19, 0.01, 9.05], [-2.2, 4.12, 9.04], [-0.0, 6.19, 10.25], [-0.0, 2.06, 10.14], [-2.19, 2.06, 11.51], [-2.2, 6.19, 11.51], [0.0, 0.0, 12.77], [0.0, 4.13, 12.77], [-2.2, 6.19, 14.04], [-2.2, 2.06, 14.04], [-4.39, 2.06, 15.31], [-4.39, 6.19, 15.31], [-2.2, 0.0, 16.58], [-2.2, 4.13, 16.58], [0.0, 6.19, 17.85], [0.0, 2.06, 17.85], [-2.2, 2.06, 19.11], [-2.2, 6.19, 19.11], [0.0, 0.0, 20.38], [0.0, 4.13, 20.38], [-2.2, 6.19, 21.65], [-2.2, 2.06, 21.65], [-4.39, 2.06, 22.92], [-4.39, 6.19, 22.92], [-2.2, 0.0, 24.19], [-2.2, 4.13, 24.19], [-0.0, 6.19, 25.45], [-0.0, 2.06, 25.45], [-2.2, 2.04, 26.65], [-2.2, 6.18, 26.8], [-4.4, 8.19, 27.99], [-4.39, 4.2, 27.99], [-2.2, 1.96, 29.13], [-4.4, 2.07, 30.24], [-6.59, 6.19, 6.73], [-8.79, 6.18, 7.71], [-6.59, 0.01, 9.05], [-6.59, 4.12, 9.04], [-4.4, 6.19, 10.25], [-4.39, 2.06, 10.14], [-6.59, 2.06, 11.51], [-6.59, 6.19, 11.51], [-4.39, 0.0, 12.77], [-4.39, 4.13, 12.77], [-6.59, 6.19, 14.04], [-6.59, 2.06, 14.04], [-8.79, 2.06, 15.31], [-8.79, 6.19, 15.31], [-6.59, 0.0, 16.58], [-6.59, 4.13, 16.58], [-4.39, 6.19, 17.85], [-4.39, 2.06, 17.85], [-6.59, 2.06, 19.11], [-6.59, 6.19, 19.11], [-4.39, 0.0, 20.38], [-4.39, 4.13, 20.38], [-6.59, 6.19, 21.65], [-6.59, 2.06, 21.65], [-8.79, 2.06, 22.92], [-8.79, 6.19, 22.92], [-6.59, 0.0, 24.19], [-6.59, 4.13, 24.19], [-4.39, 6.19, 25.45], [-4.4, 2.06, 25.45], [-6.59, 2.09, 26.65], [-6.59, 6.21, 26.8], [-8.78, 8.19, 28.0], [-0.01, 4.2, 27.99], [-6.6, 2.18, 29.13], [-0.01, 2.08, 30.24], [-6.6, 0.01, 54.72], [-8.77, 0.01, 53.46], [-6.6, 2.17, 53.55], [-0.03, 4.14, 53.46], [-2.21, 1.98, 53.54], [-0.01, 2.07, 51.96], [-4.4, 2.07, 51.96], [-2.2, 2.08, 50.49], [-0.01, 4.14, 50.42], [-6.6, 2.07, 50.49], [-4.41, 4.14, 50.42], [-6.6, 0.01, 48.96], [-6.6, 4.14, 48.96], [-4.4, 4.14, 47.44], [-6.6, 2.07, 47.4], [-0.01, 4.14, 47.44], [-2.21, 2.07, 47.4], [-0.01, 2.07, 45.91], [-4.4, 2.07, 45.91], [-6.6, 6.2, 44.38], [-0.01, 4.14, 44.35], [-6.6, 2.08, 44.38], [-0.01, 0.01, 44.35], [-6.6, 0.01, 42.86], [-6.6, 4.14, 42.86], [-0.01, 0.01, 41.33], [-6.6, 2.07, 41.3], [-0.01, 4.14, 41.33], [-6.6, 6.2, 41.3], [-0.01, 2.07, 39.8], [-4.4, 2.07, 39.8], [-6.6, 6.2, 38.28], [-0.01, 4.14, 38.25], [-6.6, 2.08, 38.28], [-4.4, 4.14, 38.25], [-6.6, 0.01, 36.75], [-6.6, 4.14, 36.75], [-4.41, 4.12, 35.24], [-6.6, 2.07, 35.18], [-4.39, 0.03, 35.24], [-6.6, 6.21, 35.22], [-0.01, 2.07, 33.68], [-4.4, 2.07, 33.68], [-6.6, 6.25, 32.23], [-8.75, 4.23, 32.13], [-6.6, 1.86, 32.16], [-4.45, 4.23, 32.13], [-6.6, 3.85, 30.72], [-2.2, 4.14, 54.72], [-4.38, 4.14, 53.46], [-2.21, 6.29, 53.55], [-4.43, 0.01, 53.46], [-6.6, 6.11, 53.54], [-4.4, 6.2, 51.96], [-0.01, 6.2, 51.96], [-6.6, 6.2, 50.49], [-4.4, 0.01, 50.42], [-2.21, 6.2, 50.49], [-0.01, 0.01, 50.42], [-2.21, 4.14, 48.96], [-2.21, 0.01, 48.96], [-0.01, 0.01, 47.44], [-2.21, 6.2, 47.4], [-4.4, 0.01, 47.44], [-6.6, 6.2, 47.4], [-4.4, 6.2, 45.91], [-0.01, 6.2, 45.91], [-2.2, 2.08, 44.38], [-4.4, 0.01, 44.35], [-2.2, 6.2, 44.38], [-4.4, 4.14, 44.35], [-2.21, 4.14, 42.86], [-2.21, 0.01, 42.86], [-4.4, 4.14, 41.33], [-2.21, 6.2, 41.3], [-4.4, 0.01, 41.33], [-2.21, 2.07, 41.3], [-4.4, 6.2, 39.8], [-0.01, 6.2, 39.8], [-2.2, 2.08, 38.28], [-4.4, 0.01, 38.25], [-2.2, 6.2, 38.28], [-0.01, 0.01, 38.25], [-2.21, 4.14, 36.75], [-2.21, 0.01, 36.75], [-0.02, 0.03, 35.24], [-2.21, 6.19, 35.22], [-0.0, 4.12, 35.24], [-2.21, 2.08, 35.18], [-4.4, 6.2, 33.78], [-0.01, 6.2, 33.78], [-2.2, 2.28, 32.16], [-4.36, 8.17, 32.13], [-2.21, 6.15, 32.23], [-0.05, 8.17, 32.13], [-2.2, 0.29, 30.72]], "largest_force_eV_per_A": 0.013}, "notes_on_the_results": {"warnings": ["ScNiSb's bare levels, and so the dipole, are those of its partly filled plane, and may be far from a real surface's. So may the line-up, where the crystals hardly bond.", "The comparison with measurements was made on an earlier build than this pair's runs, and wasn't repeated on theirs."]}, "run_times": ["structure search with the learned potential PET-MAD and D3 (168 atoms): 244 s on 16 vCPUs (AMD EPYC).", "r²SCAN+rVV10 potentials and edges of a bulk crystal in our DFT code, 2 runs (3 to 6 atoms): 4 to 5 s each on 16 vCPUs (AMD EPYC).", "HSE06 band edges of a bulk crystal in our DFT code, 2 runs (3 to 6 atoms): 17 to 20 s each on 16 vCPUs (AMD EPYC, Intel Xeon).", "r²SCAN+rVV10 relaxation of a slab in our DFT code, 3 runs (72 to 168 atoms): 74 to 696 s each on 16 vCPUs (AMD EPYC, Intel Xeon).", "r²SCAN+rVV10 single point of a slab in our DFT code (168 atoms): 413 s on 60 vCPUs (Intel Xeon).", "r²SCAN+rVV10 single point of a slab in our DFT code, 2 runs (72 to 96 atoms): 63 to 131 s each on 16 vCPUs (AMD EPYC).", "structure search with the learned potential PET-MAD and D3 (168 atoms): 225 s on 16 vCPUs (AMD EPYC).", "r²SCAN+rVV10 single point of a slab in our DFT code, 2 runs (168 atoms): 458 to 557 s each on 32 vCPUs (Intel Xeon).", "r²SCAN+rVV10 single point of a slab in our DFT code, 3 runs (72 to 96 atoms): 75 to 471 s each on 16 vCPUs (Intel Xeon).", "potentials and band edges of a bulk crystal in our DFT code, in r²SCAN+rVV10, 2 runs (3 to 6 atoms): 10 to 12 s each on 16 vCPUs (Intel Xeon).", "r²SCAN+rVV10 relaxation of a slab in our DFT code, 2 runs (96 to 168 atoms): 251 to 406 s each on 16 vCPUs (Intel Xeon).", "HSE06 band edges of SrAgP, at listed points and over the zone, in our DFT code (6 atoms): 11 s on 16 vCPUs (AMD EPYC).", "HSE06 band edges of ScNiSb, at listed points and over the zone, in our DFT code (3 atoms): 12 s on 16 vCPUs (Intel Xeon)."]}